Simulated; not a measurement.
{"formula": "RuV3S6", "space_group": "P6_322", "property": "plasma frequency and Fermi velocity", "method": {"name": "r²SCAN", "program": "The DFT code and BoltzTraP2 26.3.1", "known_error": "In our tests on 28 metals, its plasma frequencies missed the measured ones by 13% in the median and were mostly too high, most of all in the magnets Fe and FeSn, at 1.7 and 2.6 times the measured."}, "notes": ["BoltzTraP2 interpolated the bands from 389 irreducible k-points. The sums over the Fermi surface are at 300 K, without spin–orbit coupling. The plasma frequency is Drude's, unscreened. All electrons are taken to have one mean free path λ, which isn't calculated. Correlations that make electrons heavier are left out.", "These are the figures of the magnetic order that is given, and can change much with that order.", "The remaining notes are on the crystal's structure and ground state.", "Without a U, r²SCAN can turn an insulating sulfide or selenide with moments into a metal, as r²SCAN did GaV₄S₈ in our tests, though most such metals had no gap in HSE06 either.", "r²SCAN can give a metal moments that are too large, or that the real one lacks, and can choose the wrong order."], "caution": "Some of these results are doubtful; see the notes after them.", "values": {"plasma_frequency_eV": 0.53, "rms_fermi_velocity_1e5_m_per_s": 1.1, "resistivity_times_mean_free_path_1e-16_ohm_m2": 213, "lowest_plasma_frequency_eV": 0.5, "highest_plasma_frequency_eV": 0.59, "resistivity_times_mean_free_path_along_best_axis_1e-16_ohm_m2": 180, "resistivity_times_mean_free_path_along_worst_axis_1e-16_ohm_m2": 234}, "structure": {"cell": {"a": 5.585, "c": 11.707}, "sites": [["Ru", "2c", "1/3", "2/3", 0.25], ["V", "2a", 0, 0, 0], ["V", "4f", "1/3", "2/3", 0.5018], ["S", "12i", 0.0028, 0.3355, 0.3757]], "relaxed_in": "r²SCAN", "starting_structure": "a guess, made by putting other elements into a known structure and scaling its cell"}, "ground_state": {"method": "r²SCAN", "program": "dft", "energy_above_hull_meV_per_atom": 118, "magnetic_order": "antiferromagnetic", "kind_of_order_is_decided_in_this_method": false}, "notes_on_the_results": {"notes": ["The plasma frequency is 0.50 eV in the ab plane and 0.59 along c, with a root mean square of 0.53. On their own k-mesh, these sums have 0.14 states per eV and atom at the Fermi level.", "The resistivity times λ is 234 × 10⁻¹⁶ Ω m² in the ab plane and 180 along c, with a harmonic mean of 213.", "In this method it has few carriers, whose number rests on a slight overlap of the bands, so these figures are only rough.", "The remaining notes are on the crystal's structure and ground state.", "The magnetic order is undecided, since the lowest states are too close to rank with confidence.", "In its magnetic order, a distortion shifts atoms by up to 0.02 Å, which is averaged out in the structure that is given."]}, "run_times": {"this_property": ["r²SCAN single point with band energies, 5 runs (20 atoms, 500 k-points, spin-polarised): from 79 s (bands at 55 k-points) to 5.5 min (bands at 320 k-points) on 16 vCPUs (Intel Xeon), summing to 16 min.", "BoltzTraP2, band interpolation and Boltzmann transport, 3 runs (20 atoms, 18 bands): from 3 s (55 irreducible k-points) to 4 s (389 irreducible k-points) on 4 vCPUs (AMD EPYC), summing to 11 s.", "Together these used 4.2 vCPU-hours."]}}